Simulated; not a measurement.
{"formula": "FrGdTe2", "space_group": "R-3m", "property": "effective masses", "method": {"name": "r²SCAN+rVV10 without spin–orbit coupling or phonons, as the bare bands' conductivity masses, averaged over each edge's carriers at 300 K", "program": "The DFT code and BoltzTraP2 26.3.1", "known_error": "We have no test on magnets, whose masses depend strongly on the functional."}, "notes": ["A carrier's mass is the harmonic mean over directions.", "The distance to the next band is the least at one k-point, among the states within 0.1 eV of the edge.", "The masses are averaged over magnetic domains.", "Spin–orbit coupling on its heavy atoms can change the masses markedly.", "The moments are held in their order, which a real crystal may have lost at 300 K. Another order, even of nearly the same energy, can halve or double a heavy mass.", "The remaining notes are on the crystal's structure and ground state.", "Nearly all the compounds of Fr from which the hull is built are copies of like elements' compounds, so a missing competing phase is likelier than usual.", "The gap in r²SCAN+rVV10 is typically 20 to 30% too narrow, by our tests.", "With spin–orbit coupling a gap in r²SCAN+rVV10 is usually too narrow, so it needn't be nearer the real one than the gap without.", "r²SCAN+rVV10 can choose the wrong magnetic order, or give one to a crystal that really has none."], "structure": {"cell": {"a": 4.547, "c": 27.097}, "sites": [["Fr", "3a", 0, 0, 0], ["Gd", "3b", 0, 0, 0.5], ["Te", "6c", 0, 0, 0.2296]], "relaxed_in": "r²SCAN+rVV10", "starting_structure": "a guess, made by putting other elements into another crystal's structure, with its cell estimated from like compounds, by learned potentials and a fit to DFT's volumes"}, "values": {"electron_mass_mₑ": 0.54, "electron_masses_by_direction_mₑ": {"in the ab plane": 0.49, "along c": 0.66}, "electron_density_of_states_mass_mₑ": 0.93, "effective_density_of_conduction_states_at_300_K_per_cm3": 2.3e+19, "distance_to_the_next_conduction_band_of_its_spin_eV": 0.2, "hole_mass_mₑ": 0.65, "hole_masses_by_direction_mₑ": {"in the ab plane": 0.46, "along c": 3.9}, "hole_density_of_states_mass_mₑ": 1.3, "effective_density_of_valence_states_at_300_K_per_cm3": 3.6e+19, "distance_to_the_next_valence_band_of_its_spin_eV": 0.0}, "ground_state": {"method": "r²SCAN+rVV10", "program": "dft", "energy_above_hull_meV_per_atom": 0, "magnetic_order": "antiferromagnetic"}, "notes_on_the_results": {"notes": ["Two bands of one spin meet at the valence top, to within 5 meV.", "The magnetic cell is twice as large as the crystal's primitive cell. That folds the bands, so the next band can be the same one, brought from another wavevector."]}, "run_times": {"this_property": ["r²SCAN+rVV10 single point with band energies, 6 runs (8 atoms, 128 k-points, spin-polarised): from 67 s (bands at 58 k-points) to 2.6 min (bands at 294 k-points) on 16 vCPUs (Intel Xeon), summing to 12 min.", "BoltzTraP2, band interpolation and Boltzmann transport (8 atoms, 20 bands, 628 irreducible k-points): 55 s on 4 vCPUs (Intel Xeon).", "Together these used 3.3 vCPU-hours."]}}